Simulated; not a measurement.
{"reaction": "W((CH3)3CN)2(N(CH3)2)2 + OH → W(CH3C(CH2)(CH3)N)((CH3)3CN)(N(CH3)2)2 + H2O", "what": "Abstraction in the gas: OH takes H from C.", "abbreviations": {"(CH3)3CN": "tert-butylimido, bound by N"}, "about": "One reaction of two uncharged molecules in the gas. The first is a precursor for atomic layer or chemical vapour deposition, a fragment of one or the product of its earlier exchanges, and the other a co-reactant, etchant, by-product or radical that it may meet. Such reactions run where doses overlap, and are only analogues of those on a surface. The reaction was listed by rule, so the same pair may react faster in another way, and its molecules may never have been made. Each is taken as a monomer, though some, such as BH3 and many of Al's, dimerise. Formulas show which atoms are joined, and no multiple bonds.", "method": {"program": "PySCF 2.15.1, in Gaussian basis sets with density fitting. Elements beyond Kr have scalar-relativistic core potentials, and lighter ones no relativity.", "search": "The learned potential OrbMol-v2 searched each molecule's shapes, conformers and spins. It sought the path from random guesses with the bonds half made, and by drawing the free molecules together, and followed each saddle down on both sides. Isomers of one complex are taken to interconvert freely.", "structures": "The lowest few forms of each molecule and the lowest path's saddles were relaxed in ωB97X-D3(BJ), in def2-TZVP with def2-SVP on C and H. So were that path's intermediates, and the reactants' complex and the deepest one where the potential binds them by over 34 kJ/mol, in one whole spin. That functional also gave the harmonic vibrations (by finite differences), the dipoles, the Mayer bond orders and the Hirshfeld charges, whose free atoms are spherical, spin-restricted Hartree–Fock ones.", "energies": "Single points on those structures in def2-TZVPD, with no counterpoise correction. ωB97M-V is the main method, and each molecule has the spin that is lowest in it. Open shells are unrestricted, and so is a singlet saddle, pair's complex or molecule with a partly filled d shell, where ωB97X-D3(BJ) finds that lower. Those states were tested for stability only in that functional, from which the others start. The d⁰ molecules of Cr, Ru and Os were tested too, unless a doubt says otherwise, but are taken as open shells only where all four functionals prefer that by 8 kJ/mol or more, since exact exchange favours it. Other singlet molecules are restricted and untested. r²SCAN has no exact exchange, and usually puts barriers too low. Spin–orbit coupling is left out, but for the levels of free O, OH and halogen atoms, which are from separate first-order PBE0 runs in our DFT code.", "thermal_terms": "Ideal gases at 1 bar, of rigid rotors with unscaled harmonic vibrations, each in one conformer. The entropy of modes under about 100 cm⁻¹ is damped by Grimme's formula. All the methods share these terms.", "rates": "Transition-state theory from the free reactants over each saddle, with Eckart's tunnelling. That is in series with their meeting, as hard spheres 5 Å across, and with the products' parting, by detailed balance with such a meeting (or for a single product, with its falling apart at kT/h). They're forward rates, in the limit of high pressure, with any complex in a steady state. An error of 10 kJ/mol changes one eightfold at 300 °C. The shared entropies' error can be tenfold too, and isn't in the spread."}, "known_errors": ["Against measurements on small molecules, ωB97M-V missed three of our five marks. Its reaction enthalpies are off by 7 kJ/mol on average (8%) in 27 cases with no transition metal, which passed, and by 20 (24%) in 14 with one, which missed. Its 16 rates of abstraction are off threefold on average, which passed. Its 12 other rates are off twentyfold, and their changes between like cases by 106%, which missed. The worst are its only two of transition metals: Ti(NMe2)4 with NH3 is ten million times too slow, for no known reason, and Fe(CO)4 with H2, which changes spin, 20,000 times too fast. Its 20 activation energies are off by 7 kJ/mol (42%), which missed. In that order CCSD(T), which lacks that Ti case, is off by 6%, 16%, elevenfold, eightfold and 21%. Four more cases have no calculated rate. Nearly all the rates are of silanes and germanes, and none is of Mo, W, Ru, Rh or Ir, nor of an exchange between centres, a silylation, an addition to an oxo or a transfer of O.", "In 47 random cases with a rate, most of them small, a separate search from other random starts gave one over ten times higher in 1 (2%), by 300,000 times, and over ten times lower in 2.", "DFT refines only the potential's lowest saddle for a stage, unless that fails. "], "molecules": {"W((CH3)3CN)2(N(CH3)2)2": {"spin": "singlet", "reacting_bonds": ["C–H 1.10 Å, order 0.96"], "charges_e": ["W +0.65", "C -0.12"], "dipole_D": 0.29, "symmetry_number": 2}, "OH": {"spin": "doublet", "dipole_D": 1.75, "symmetry_number": 1}, "W(CH3C(CH2)(CH3)N)((CH3)3CN)(N(CH3)2)2": {"spin": "doublet", "charges_e": ["W +0.65"], "dipole_D": 0.62, "symmetry_number": 1}, "H2O": {"spin": "singlet", "reacting_bonds": ["O–H 0.96 Å, order 1.00"], "dipole_D": 2.05, "symmetry_number": 2}}, "reaction_enthalpy_at_298_K_kJ_mol": {"ωB97M-V": -59.2, "PW6B95-D3(BJ)": -60.4, "PBE0-D3(BJ)": -63.2, "r²SCAN-D4": -70.5, "range": "11.3 kJ/mol, 18% of their mean size", "signs": "agree"}, "of_which_zero_point_kJ_mol": -5.3, "reaction_entropy_at_298_K_J_mol_K": 22.4, "ωB97M-V_reaction_free_energy_at_1_bar_kJ_mol": {"100 °C": -67.5, "200 °C": -70.0, "300 °C": -72.5, "400 °C": -75.0}, "paths": [{"whole_spin": "doublet", "tries": 224, "path": "The lowest found. A lower one may exist.", "stages": [{"saddle_between": "the reactants' complex and the products' complex, by descents on the potential, whose saddle is like this one", "imaginary_mode_cm-1": "1149i", "enthalpy_over_the_free_reactants_at_298_K_kJ_mol": {"ωB97M-V": -14.6, "PW6B95-D3(BJ)": -23.0, "PBE0-D3(BJ)": -28.8, "r²SCAN-D4": -41.9, "range": "27.3 kJ/mol, 101% of their mean size", "signs": "agree"}, "of_which_zero_point_kJ_mol": -4.5, "entropy_at_298_K_J_mol_K": -150.9, "parting": ["C–H 1.23 Å, order 0.67"], "forming": ["O–H 1.31 Å, order 0.41"], "charge_on_the_first_reactants_atoms_e": 0.14, "spin_on_them": 0.41, "structure_Å": "W 0.00 0.00 0.00; C 1.26 3.31 -1.29; H 1.41 4.38 -1.50; H 1.44 2.74 -2.22; H 2.00 2.99 -0.54; C -0.17 3.05 -0.78; C -0.41 3.80 0.54; H -1.43 3.61 0.91; H 0.29 3.45 1.31; H -0.29 4.88 0.40; C -1.19 3.48 -1.84; H -2.22 3.27 -1.48; H -1.11 4.56 -2.04; H -1.03 2.93 -2.78; N -0.33 1.63 -0.54; C 2.67 1.37 2.18; H 2.48 2.21 1.49; H 1.67 1.34 2.89; H 3.49 1.59 2.87; C 2.79 0.03 1.46; C 3.95 0.10 0.44; H 4.90 0.32 0.95; H 4.04 -0.86 -0.09; H 3.75 0.89 -0.30; C 3.04 -1.09 2.48; H 3.09 -2.06 1.96; H 3.99 -0.93 3.02; H 2.22 -1.12 3.21; N 1.57 -0.24 0.76; C -1.01 -0.95 -2.67; H -1.57 -0.02 -2.52; H -0.41 -0.84 -3.60; H -1.73 -1.77 -2.83; N -0.15 -1.22 -1.53; C 0.64 -2.43 -1.70; H -0.01 -3.32 -1.81; H 1.27 -2.36 -2.60; H 1.29 -2.58 -0.83; C -1.20 -1.52 2.28; H -0.20 -1.97 2.17; H -1.32 -1.24 3.35; H -1.96 -2.29 2.04; N -1.32 -0.35 1.42; C -2.59 0.34 1.59; H -2.63 1.23 0.96; H -2.73 0.65 2.65; H -3.45 -0.32 1.33; O 0.51 1.24 3.49; H 0.02 0.82 2.75"}], "lowest_complexes_found": [{"what": "the reactants' complex", "enthalpy_over_the_free_reactants_at_298_K_kJ_mol": {"ωB97M-V": -164.7, "PW6B95-D3(BJ)": -165.1, "PBE0-D3(BJ)": -159.8, "r²SCAN-D4": -176.7, "range": "16.9 kJ/mol, 10% of their mean size", "signs": "agree"}, "entropy_at_298_K_J_mol_K": -146.6, "parting": ["C–H 1.10 Å, order 0.96"], "forming": ["O–H 3.68 Å, order 0.00"], "other_bonds_between_the_two": ["W–O 1.99 Å, order 0.97"], "charge_on_the_first_reactants_atoms_e": 0.23, "spin_on_them": 0.98}]}], "rates": {"°C": [100, 200, 300, 400], "log10_rate_constant_cm3_per_molecule_and_s": {"ωB97M-V": [-12.3, -12.5, -12.6, -12.7], "PW6B95-D3(BJ)": [-11.1, -11.6, -11.9, -12.0], "PBE0-D3(BJ)": [-10.3, -10.9, -11.3, -11.6], "r²SCAN-D4": [-9.3, -9.7, -10.2, -10.6], "range": [3.0, 2.8, 2.4, 2.1]}, "ωB97M-V_log10_chance_per_collision": [-3.0, -3.3, -3.5, -3.5], "ωB97M-V_limited_at_300_°C_by": "a saddle", "ωB97M-V_tunnelling_factor_at_the_highest_saddle": [1.0, 1.0, 1.0, 1.0]}, "doubts": ["Some of these results are doubtful; see the notes after them."], "notes_on_the_results": {"doubts": ["Its highest saddle lies below the free reactants in electronic energy, where transition-state theory overstates the rate. No barrier was sought on the way into the complex before it."]}, "run_times": ["search over shapes, conformers and spins, with the learned potential OrbMol-v2, 2 runs (46 to 47 atoms): 286 to 465 s each on 16 vCPUs (AMD EPYC).", "ωB97X-D3(BJ) relaxations and vibrations, and single points in four functionals, in PySCF, 2 runs (46 to 47 atoms): 10,201 to 15,348 s each on 32 vCPUs (AMD EPYC).", "search over shapes, conformers and spins, with the learned potential OrbMol-v2, 2 runs (2 to 3 atoms): 9 to 13 s each on 4 vCPUs (Intel Xeon).", "ωB97X-D3(BJ) relaxations and vibrations, and single points in four functionals, in PySCF, 2 runs (2 to 3 atoms): 7 to 18 s each on 4 vCPUs (AMD EPYC).", "search for a reaction's path, with the learned potential OrbMol-v2 (49 atoms): 3,982 s on 16 vCPUs (AMD EPYC).", "ωB97X-D3(BJ) saddle search and vibrations, and single points in four functionals, in PySCF (49 atoms): 24,197 s on 32 vCPUs (AMD EPYC).", "ωB97X-D3(BJ) relaxation of a complex, its vibrations, and single points in four functionals, in PySCF (49 atoms): 23,628 s on 32 vCPUs (AMD EPYC).", "search for a reaction's path, with the learned potential OrbMol-v2 (49 atoms): 2,668 s on 32 vCPUs (AMD EPYC)."]}